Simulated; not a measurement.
{"series": "Wet etching by HO₂⁻, as an oxidant, with 1 further water molecule: Si(SiH₃)–SiH₃, with OH or F on the centre", "what_changes": "the number of F groups on the centre", "about": "These values are gathered from the members' own records, and the series may have further members that aren't given here. A pair of members is compared in the methods that have both. The methods disagree on it if two put it in opposite orders, each by more than any stated margin, and it's otherwise too close to tell if one is within that margin. Signs are counted likewise. A percentage is null where the mean size is within the margin. Agreement between methods doesn't show that they're right.", "quantities": [{"quantity": "the free-energy barrier at 25 °C, in kJ/mol, as the largest rise from the separate reactants, their complex or an intermediate", "methods_and_checks": ["Each cluster is a free molecule, whose name gives the bond that breaks after a dash, or as atoms 1 and 2 of its SMILES, and one step's rate isn't a film's etch rate. The functionals' values are def2-TZVPD single points by PySCF 2.15.1, in SMD water unless another continuum is named, on B3LYP-D4's structures, which a learned potential proposed, and with B3LYP-D4's vibrations. Any CCSD(T) is Psi4 1.11's DLPNO, with MP2's correction to the basis limit and ωB97M-V's solvation. The separate reactants are the cluster alone, and the etchant with its waters, each at 1 mol/L but for water, which is pure. Every method's barrier is along the path whose top is the lowest found by ωB97M-V, though it may start from a minimum beside that path, and every method's highest free energy is on that same path, which needn't be the lowest by the other methods. These calculations missed their check against measurements. ωB97M-V's barriers are 13 kJ/mol (17%) off on average for molecules in water, and order 49 of 53 clearly different pairs rightly, but its differences are about as far off as the measured ones are large. Against films' etch rates it's 27 kJ/mol (30%) off for Si, Ge and their compounds, and 44 (54%) too low for metals' oxides. It orders only 24 of 35 clear pairs of films rightly, and wrongly makes nitride faster than silica in dilute HF, and Ge slower than Si in H₂O₂.", "The continuum alone hydrates a small ion too weakly, so with few waters the separate reactants lie too high, by tens of kJ/mol where there are none, and the levels above them are too low. The barrier can still be much higher, with so little water to carry a proton or hydrate the group that leaves.", "In our oxidations by peroxides, ωB97M-V is on average 14 kJ/mol (about 12% of the barrier) above CCSD(T) at 100 highest saddles whose O–O is over 1.7 Å, by up to 49, but on average level with it at 292 shorter ones. So a barrier with a long O–O is probably too high, and its choice between two mechanisms with unlike O–O lengths is unreliable.", "The products' complex is the lowest oxidised form that was found, which may lie further steps beyond the last saddle."], "members": [{"member": "Si(SiH₃)(OH)₂–SiH₃", "note": "Oxidation in several steps. Its record lists a doubt.", "ωB97M-V": 22.6, "LC-ωPBE-D3(BJ)": 38.7, "CCSD(T)": 29.4, "ωB97M-V in C-PCM": 20.1}, {"member": "Si(SiH₃)F₂–SiH₃", "note": "Oxidation in several steps.", "PBE0-D3(BJ)": 26.1, "r²SCAN-D4": 20.2, "LC-ωPBE-D3(BJ)": 41.2, "CCSD(T)": 24.7, "ωB97M-V in C-PCM": 27.6}]}, {"quantity": "the path's highest free energy above the separate reactants at 25 °C, in kJ/mol", "methods_and_checks": ["Each cluster is a free molecule, whose name gives the bond that breaks after a dash, or as atoms 1 and 2 of its SMILES, and one step's rate isn't a film's etch rate. The functionals' values are def2-TZVPD single points by PySCF 2.15.1, in SMD water unless another continuum is named, on B3LYP-D4's structures, which a learned potential proposed, and with B3LYP-D4's vibrations. Any CCSD(T) is Psi4 1.11's DLPNO, with MP2's correction to the basis limit and ωB97M-V's solvation. The separate reactants are the cluster alone, and the etchant with its waters, each at 1 mol/L but for water, which is pure. Every method's barrier is along the path whose top is the lowest found by ωB97M-V, though it may start from a minimum beside that path, and every method's highest free energy is on that same path, which needn't be the lowest by the other methods. These calculations missed their check against measurements. ωB97M-V's barriers are 13 kJ/mol (17%) off on average for molecules in water, and order 49 of 53 clearly different pairs rightly, but its differences are about as far off as the measured ones are large. Against films' etch rates it's 27 kJ/mol (30%) off for Si, Ge and their compounds, and 44 (54%) too low for metals' oxides. It orders only 24 of 35 clear pairs of films rightly, and wrongly makes nitride faster than silica in dilute HF, and Ge slower than Si in H₂O₂.", "The continuum alone hydrates a small ion too weakly, so with few waters the separate reactants lie too high, by tens of kJ/mol where there are none, and the levels above them are too low. The barrier can still be much higher, with so little water to carry a proton or hydrate the group that leaves.", "In our oxidations by peroxides, ωB97M-V is on average 14 kJ/mol (about 12% of the barrier) above CCSD(T) at 100 highest saddles whose O–O is over 1.7 Å, by up to 49, but on average level with it at 292 shorter ones. So a barrier with a long O–O is probably too high, and its choice between two mechanisms with unlike O–O lengths is unreliable.", "The products' complex is the lowest oxidised form that was found, which may lie further steps beyond the last saddle."], "members": [{"member": "Si(SiH₃)(OH)₂–SiH₃", "ωB97M-V": 12.1, "LC-ωPBE-D3(BJ)": 32.0, "CCSD(T)": 15.8, "ωB97M-V in C-PCM": -1.6}, {"member": "Si(SiH₃)F₂–SiH₃", "ωB97M-V": 19.4, "PBE0-D3(BJ)": 26.1, "r²SCAN-D4": 20.2, "LC-ωPBE-D3(BJ)": 25.1, "CCSD(T)": 24.7, "ωB97M-V in C-PCM": 14.3}]}]}